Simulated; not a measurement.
{"series": "Single impacts of Ar at 15 eV on a monolayer of MoS₂, along the normal", "what_changes": "the aim", "about": "These values are gathered from the members' own records, and the series may have further members that aren't given here. A pair of members is compared in the methods that have both. The methods disagree on it if two put it in opposite orders, each by more than any stated margin, and it's otherwise too close to tell if one is within that margin. Signs are counted likewise. A percentage is null where the mean size is within the margin. Agreement between methods doesn't show that they're right.", "quantities": [{"quantity": "the share of its energy that the projectile takes away, in %", "methods_and_checks": ["Each value is from one trajectory of a neutral atom into a slab at rest, by Born–Oppenheimer dynamics in VASP in the functional that is named. It hasn't been checked against measurements. The periodic cells are small, which can change what leaves and the damage. Such cells were tested against much larger ones with Ar, on a learned potential. Where either cell lost an atom off its top, both lost as many in about 70%. The counts of broken bonds differed by 28% of their mean. Bonds are judged by distance."], "members": [{"member": "a point 0.1 Å from the highest Mo atom", "note": "In r²SCAN: The Ar is reflected, and keeps 4.10 eV (27.3% of its energy). Nothing else leaves within 394 fs. No bond is left broken or new.", "r²SCAN": 27.3}, {"member": "a point 0.1 Å from the highest atom, which is S", "note": "In r²SCAN: The Ar is reflected, and keeps 1.18 eV (7.9% of its energy). Nothing else leaves within 346 fs. No bond is left broken or new.", "r²SCAN": 7.9}, {"member": "a point 0.1 Å from the middle of the widest gap between the top atoms", "note": "In r²SCAN: The Ar is reflected, and keeps 5.66 eV (37.7% of its energy). Nothing else leaves within 182 fs. No bond is left broken or new.", "r²SCAN": 37.7}, {"member": "point 1 of an evenly scattered sequence", "note": "In r²SCAN: The Ar is reflected, and keeps 5.76 eV (38.4% of its energy). Nothing else leaves within 187 fs. No bond is left broken or new.", "r²SCAN": 38.4, "PBEsol": 33.6, "RPBE": 40.0}]}, {"quantity": "the projectile's greatest depth beneath the host's highest atom, in Å", "methods_and_checks": ["Each value is from one trajectory of a neutral atom into a slab at rest, by Born–Oppenheimer dynamics in VASP in the functional that is named. It hasn't been checked against measurements."], "members": [{"member": "a point 0.1 Å from the highest Mo atom", "r²SCAN": -0.64}, {"member": "a point 0.1 Å from the highest atom, which is S", "r²SCAN": -1.22}, {"member": "a point 0.1 Å from the middle of the widest gap between the top atoms", "r²SCAN": -0.39}, {"member": "point 1 of an evenly scattered sequence", "r²SCAN": -0.49, "PBEsol": -0.4, "RPBE": -0.5}]}, {"quantity": "the greatest kinetic energy of any of the slab's atoms, in eV", "methods_and_checks": ["Each value is from one trajectory of a neutral atom into a slab at rest, by Born–Oppenheimer dynamics in VASP in the functional that is named. It hasn't been checked against measurements."], "members": [{"member": "a point 0.1 Å from the highest Mo atom", "r²SCAN": 2.18}, {"member": "a point 0.1 Å from the highest atom, which is S", "r²SCAN": 5.5}, {"member": "a point 0.1 Å from the middle of the widest gap between the top atoms", "r²SCAN": 1.33}, {"member": "point 1 of an evenly scattered sequence", "r²SCAN": 2.04, "PBEsol": 2.05, "RPBE": 2.02}]}, {"quantity": "the potential energy at the step with the greatest force on the projectile, in eV", "methods_and_checks": ["Single points in VASP on structures from one r²SCAN trajectory for each member, counted from the slab at rest and the projectile far away. All the methods share those structures, and what an impact leaves is partly chance, so their agreement doesn't make a jump between members a trend. No such energy has been checked against a measurement."], "members": [{"member": "a point 0.1 Å from the highest Mo atom", "r²SCAN": 9.02, "r²SCAN+rVV10": 8.84, "PBEsol": 8.1, "RPBE": 9.36}, {"member": "a point 0.1 Å from the highest atom, which is S", "r²SCAN": 7.57, "r²SCAN+rVV10": 7.42, "PBEsol": 7.0, "RPBE": 7.86}, {"member": "a point 0.1 Å from the middle of the widest gap between the top atoms", "r²SCAN": 8.49, "r²SCAN+rVV10": 8.3, "PBEsol": 7.56, "RPBE": 8.9}, {"member": "point 1 of an evenly scattered sequence", "r²SCAN": 7.67, "r²SCAN+rVV10": 7.49, "PBEsol": 6.84, "RPBE": 8.08}], "agreement": {"margin": 0.2, "all methods": {"on_each_member's_sign": {"agree": 4, "disagree": 0}, "on_each_pair's_order": {"agree": 5, "disagree": 0, "too_close_to_tell": 1}}, "r²SCAN+rVV10 against r²SCAN": {"on_each_member's_sign": {"agree": 4, "disagree": 0}, "on_each_pair's_order": {"agree": 5, "disagree": 0, "too_close_to_tell": 1}, "mean_difference": -0.175, "mean_absolute_difference_as_percent_of_the_mean_size": 2.1, "mean_absolute_difference_in_changes_between_members_as_percent_of_their_mean_size": 2.3}, "PBEsol against r²SCAN": {"on_each_member's_sign": {"agree": 4, "disagree": 0}, "on_each_pair's_order": {"agree": 5, "disagree": 0, "too_close_to_tell": 1}, "mean_difference": -0.813, "mean_absolute_difference_as_percent_of_the_mean_size": 9.9, "mean_absolute_difference_in_changes_between_members_as_percent_of_their_mean_size": 22.6}, "RPBE against r²SCAN": {"on_each_member's_sign": {"agree": 4, "disagree": 0}, "on_each_pair's_order": {"agree": 5, "disagree": 0, "too_close_to_tell": 1}, "mean_difference": 0.363, "mean_absolute_difference_as_percent_of_the_mean_size": 4.4, "mean_absolute_difference_in_changes_between_members_as_percent_of_their_mean_size": 8.3}}}]}